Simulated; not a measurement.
{"formula": "AgNb2F12", "space_group": "P-1", "property": "band gap", "method": {"name": "HSE06, without phonons or spin–orbit coupling", "program": "dft", "known_error": "We have no test on such magnets, and in our tests on 44 magnetic insulators of 3d metals HSE06 missed the measured gap by 0.7 eV on average."}, "notes": ["Coordinates of k are in the reciprocal axes of the conventional cell.", "The remaining notes are on the crystal's structure and ground state.", "r²SCAN+rVV10 can choose the wrong magnetic order, or give one to a crystal that really has none."], "caution": "The crystal's structure or ground state is in some doubt; see the notes after the results.", "structure": {"cell": {"a": 4.973, "b": 5.422, "c": 8.81, "alpha": 76.46, "beta": 88.35, "gamma": 65.26}, "sites": [["Ag", "1a", 0, 0, 0], ["Nb", "2i", 0.2326, 0.5262, 0.7211], ["F", "2i", 0.1677, 0.2449, 0.2736], ["F", "2i", 0.1807, 0.2804, 0.6239], ["F", "2i", 0.1997, 0.2779, 0.9244], ["F", "2i", 0.2873, 0.7415, 0.8659], ["F", "2i", 0.2954, 0.7512, 0.5453], ["F", "2i", 0.3526, 0.6892, 0.2254]], "relaxed_in": "r²SCAN+rVV10", "starting_structure": "a guess, made by putting other elements into another crystal's structure, and relaxing or resizing it with learned potentials"}, "values": {"band_gap_eV": 3.26, "gap_type": "direct", "valence_top_at": "zone-boundary point k = (0.5, 0, 0)", "conduction_bottom_at": "zone-boundary point k = (0.5, 0, 0)", "least_direct_gap_eV": 3.26, "sizes_of_the_largest_moments_within_atomic_spheres_μB": {"Ag": 0.67}}, "ground_state": {"method": "r²SCAN+rVV10", "program": "dft", "energy_above_hull_meV_per_atom": 0, "band_gap_eV": 1.34, "magnetic_order": "ferromagnetic", "kind_of_order_is_decided_in_this_method": false}, "notes_on_the_results": {"notes": ["Both edges belong to the minority spin.", "The valence bands are as high at the zone-boundary point k = (0.5, 0.5, 0.5), to within 0.01 eV.", "The conduction bands are as low at a point near k = (0.45, 0.21, −0.01), to within 0.01 eV.", "The remaining notes are on the crystal's structure and ground state.", "The magnetic order is undecided, since the lowest states are too close to rank with confidence."]}, "run_times": {"this_property": ["HSE06 single point with band energies (15 atoms, 40 k-points, bands at 7 k-points, spin-polarised): 59 s on 16 vCPUs (AMD EPYC)."]}}